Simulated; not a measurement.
{"series": "Thermal ALD on NiAl(100) with Al(CH3CH(CH2)CH3)3", "what_changes": "the metal's precursor", "about": "These values are gathered from the members' own records, and the series may have further members that aren't given here. A pair of members is compared in the methods that have both. The methods disagree on it if two put it in opposite orders, each by more than any stated margin, and it's otherwise too close to tell if one is within that margin. Signs are counted likewise. A percentage is null where the mean size is within the margin. Agreement between methods doesn't show that they're right.", "quantities": [{"quantity": "the lowest temperature at which the precursor by itself goes on depositing its metal, or a carbide, nitride, oxide or phosphide of it, in K", "methods_and_checks": ["Our own mean-field simulations of thermal ALD on one face of the film, every 25 °C from 50 to 650 °C, with rate constants from plane-wave DFT: rev-vdW-DF2's structures and vibrations, and each functional's single points. Doses are 10 Pa of the precursor for 2 s and 100 Pa of each co-reactant for 10 s. optB88-vdW is close kin to rev-vdW-DF2, and RPBE has no dispersion, which can give a molecule a false barrier to landing. The model has only the film's own surface and buries free carbon only where a quantity says so, so it can miss the decomposition that ends a real window. It assumes that by-products never return, so that an uphill cycle can run, that a dose of Si or B limits itself, and that just one layer of a compound film can react in a cycle, and mixes freely. It also assumes that H and a co-reactant's own species don't crowd the precursor's, though in DFT's layers they do. Many windows rest on that, so a note gives rev-vdW-DF2's value with shared crowding where it differs. Each cycle has its own list of steps, whose choice can change a carbon-bearing precursor's growth hundreds of times, and decide whether there is any. A full layer can jam, since a step's products need their whole size in it, which can give a false lack of growth. Growth can be very sensitive to those sizes: making one residue 7% smaller cut one cycle's a hundredfold, and giving fragments that differ only in H their own sizes, in place of one, moved some onsets by over 200 K, in several functionals alike. Growth counts as the film's where it's near its composition, the precursor doesn't go on depositing with its residues, and no one foreign solid stays favoured, with over one atom a nm² of its foreign elements on the face, through all the doses (in unlimited growth, the precursor's) of the last cycle, or of most of the last ones where they swing. One usually is after some dose, so a real film may be impure. Growth doesn't count as self-limited where a longer dose of the precursor, or of a co-reactant with Al or Zn, was found to raise the deposit steeply, to several layers. All four functionals put every checked deposition from a halide, a carbonyl or RuO4 too far uphill, by about half of its enthalpy's mean size, so a lack of growth, or etching, may be false even where they agree. This model missed our pass mark against published processes (70% of each outcome right, and temperatures within 50 K, better than guessing their median and 75% in order). So did an earlier version, whose cases guided its changes. It ran at its own doses, on flat faces, and is fitted to no case, but wasn't built blind to any. Growth counted, self-limited or not, at any temperature that the paper tried, unless one foreign solid stayed favoured. The figures are rev-vdW-DF2's. Its new cases are too few for a pass. Of 6 processes that grew the metal, it grew it in 3, but all of those are just old cases with one more dose. In 6 that grew an oxide or a nitride, it grew no metal, but nothing else either. For 7 precursors, its temperatures of decomposition were a mean 219 K from the published ones (42% of the absolute temperature; +162 K with its sign), or 120 K (23%; +40 K) if their carbon can become graphite, against 85 K for guessing their median. Many of the published ones are only upper bounds, and one is disputed. On the old cases, which are no test of the changes, it grew the metal in 19 of the 24 that did (RPBE in 4, and rev-vdW-DF2 in 2 if every adsorbate crowds every other), and wrongly in 3 of the 11 that didn't. It was off by 78 K (16%; +58 K) in 18 lowest reported temperatures of growth, against 47 K for guessing, and by 267 K (50%; +255 K) in 8 of decomposition, or 126 K (24%; +37 K) with graphite, against 86 K. Temperatures outside 50 to 650 °C count as those ends, and without graphite 9 of the 15 precursors didn't decompose below 650 °C. Most of the processes that grew the metal burn the ligands of Ru, Rh or Ir, and none confirms the model's growth from a chloride, or of a silicide or an aluminide. The model also missed our pass mark on published processes for Co, Cu, Ni, Pt, W and four nitrides, with no silicide or aluminide among them. They were listed beforehand, but the model was then changed after runs on closely related cycles, and a few weren't calculated. In rev-vdW-DF2 it grew the metal in 13 of 15 that did (7 if every adsorbate crowds every other, and 4 in RPBE), though two of those were only a Cu precursor's own decomposition. The count stayed at 13 until more of nitrogen's steps were added, which made it 14, but that came after these results had been seen, so the gain is no test. It grew the metal in just 2 of 12 more that had been set aside as poorer tests. It grew a conducting nitride in 2 of 10 that did, and only from 450 °C. Of 28 that gave an oxide, another nitride or nothing, it wrongly grew the conductor in 11 (4 with that crowding), and nothing in 14. With O₂ or O₃ as the only co-reactant, all 12 processes of Co, Cu, Ni and W really gave oxides, but it gave the metal in 7. It was off by a mean 122 K (23% of the absolute temperature; +89 K with its sign) in 11 lowest reported temperatures of growth, most of all on the nitrides, against 79 K for guessing their median. In 11 temperatures of decomposition, many only bounds and none on Cu or Ni, it was off by 264 K (51%; +264 K), or 135 K (26%; +84 K) with graphite, against 66 K. Those figures count as 650 °C the 2 that didn't grow below that, and the 7 that didn't decompose (1 with graphite)."], "members": [{"member": "Ni(CH2CHCH2)2", "note": "In optB88-vdW it may lie at a temperature above 673 K whose equations couldn't be integrated. With shared crowding, 823 K. Any metal from the precursor by itself grows at this compound face's rates, though it would soon cover the face, so such growth may be false. The precursor's carbon has no sink in the model's main runs, so any that stays shuts the face, and limits the growth by assumption. A lack of deposition by the precursor alone, or a window's upper end, is therefore no sign that it's stable. In the other limit, if its carbon can also become graphite with no barrier, which may be too easy, the precursor alone first goes on depositing at 575 °C in rev-vdW-DF2. Only bare C atoms and chains become graphite, so any other fragments can jam the face, and delay that by over 100 K.", "rev-vdW-DF2": 848.0, "r²SCAN+rVV10": 923.0, "optB88-vdW": 848.0, "RPBE": 873.0}, {"member": "Ni(CH2CHCH2)Cp", "note": "In optB88-vdW it may lie at a temperature above 673 K whose equations couldn't be integrated. Any metal from the precursor by itself grows at this compound face's rates, though it would soon cover the face, so such growth may be false. As the precursor lands, a ligand already lets go of much of its hold on the metal, so its binding includes that, and its first barriers aren't those of the whole molecule. Whether a search finds such a form is partly chance, and can make similar precursors' binding differ by over 2 eV. The precursor's carbon has no sink in the model's main runs, so any that stays shuts the face, and limits the growth by assumption. A lack of deposition by the precursor alone, or a window's upper end, is therefore no sign that it's stable. In the other limit, if its carbon can also become graphite with no barrier, which may be too easy, the precursor alone first goes on depositing at 450 °C in rev-vdW-DF2. Only bare C atoms and chains become graphite, so any other fragments can jam the face, and delay that by over 100 K.", "rev-vdW-DF2": 773.0, "r²SCAN+rVV10": 848.0, "optB88-vdW": 848.0, "RPBE": 823.0}, {"member": "Ni(CO)4", "note": "With shared crowding, 398 K. Any metal from the precursor by itself grows at this compound face's rates, though it would soon cover the face, so such growth may be false. The precursor's carbon has no sink in the model's main runs, so any that stays shuts the face, and limits the growth by assumption. A lack of deposition by the precursor alone, or a window's upper end, is therefore no sign that it's stable. In the other limit, if its carbon can also become graphite with no barrier, which may be too easy, the precursor alone first goes on depositing at 125 °C in rev-vdW-DF2. Only bare C atoms and chains become graphite, so any other fragments can jam the face, and delay that by over 100 K. Near or below the simulated amounts of O*, DFT's layers rebuild the face or react, so their saturation is unsure, and a real face may go on reacting.", "rev-vdW-DF2": 373.0, "r²SCAN+rVV10": 423.0, "optB88-vdW": 373.0, "RPBE": 523.0}, {"member": "Ni(EtCp)2", "note": "No temperature can be given in rev-vdW-DF2, r²SCAN+rVV10, optB88-vdW and RPBE. In optB88-vdW it may lie at a temperature above 673 K whose equations couldn't be integrated. With shared crowding, 873 K. The precursor's carbon has no sink in the model's main runs, so any that stays shuts the face, and limits the growth by assumption. A lack of deposition by the precursor alone, or a window's upper end, is therefore no sign that it's stable. In the other limit, if its carbon can also become graphite with no barrier, which may be too easy, the precursor alone first goes on depositing at 400 °C in rev-vdW-DF2. Only bare C atoms and chains become graphite, so any other fragments can jam the face, and delay that by over 100 K."}, {"member": "Ni(Me-amd)2", "note": "Perhaps lower in rev-vdW-DF2. With shared crowding, 448 K. Any metal from the precursor by itself grows at this compound face's rates, though it would soon cover the face, so such growth may be false. As the precursor lands, a ligand already lets go of much of its hold on the metal, so its binding includes that, and its first barriers aren't those of the whole molecule. Whether a search finds such a form is partly chance, and can make similar precursors' binding differ by over 2 eV. The precursor's carbon has no sink in the model's main runs, so any that stays shuts the face, and limits the growth by assumption. A lack of deposition by the precursor alone, or a window's upper end, is therefore no sign that it's stable. In the other limit, if its carbon can also become graphite with no barrier, which may be too easy, the precursor alone first goes on depositing at 50 °C in rev-vdW-DF2. Only bare C atoms and chains become graphite, so any other fragments can jam the face, and delay that by over 100 K. Near or below the simulated amounts of NH*, DFT's layers rebuild the face or react, so their saturation is unsure, and a real face may go on reacting.", "r²SCAN+rVV10": 373.0, "optB88-vdW": 348.0, "RPBE": 348.0}, {"member": "Ni(acac)2", "note": "No temperature can be given in rev-vdW-DF2, r²SCAN+rVV10, optB88-vdW and RPBE. As the precursor lands, a ligand already lets go of much of its hold on the metal, so its binding includes that, and its first barriers aren't those of the whole molecule. Whether a search finds such a form is partly chance, and can make similar precursors' binding differ by over 2 eV. The precursor's carbon has no sink in the model's main runs, so any that stays shuts the face, and limits the growth by assumption. A lack of deposition by the precursor alone, or a window's upper end, is therefore no sign that it's stable. In the other limit, if its carbon can also become graphite with no barrier, which may be too easy, the precursor alone still stops up to 650 °C in rev-vdW-DF2. Other residues, or fragments that don't reach bare C, can still shut the face, so that is no sign of stability either. Near or below the simulated amounts of O*, DFT's layers rebuild the face or react, so their saturation is unsure, and a real face may go on reacting."}, {"member": "Ni(dmap)2", "note": "Perhaps lower in rev-vdW-DF2, r²SCAN+rVV10 and optB88-vdW. With shared crowding, 373 K. Any metal from the precursor by itself grows at this compound face's rates, though it would soon cover the face, so such growth may be false. As the precursor lands, a ligand already lets go of much of its hold on the metal, so its binding includes that, and its first barriers aren't those of the whole molecule. Whether a search finds such a form is partly chance, and can make similar precursors' binding differ by over 2 eV. The precursor's carbon has no sink in the model's main runs, so any that stays shuts the face, and limits the growth by assumption. A lack of deposition by the precursor alone, or a window's upper end, is therefore no sign that it's stable. In the other limit, if its carbon can also become graphite with no barrier, which may be too easy, the precursor alone first goes on depositing at 50 °C in rev-vdW-DF2. Only bare C atoms and chains become graphite, so any other fragments can jam the face, and delay that by over 100 K. Near or below the simulated amounts of O*, DFT's layers rebuild the face or react, so their saturation is unsure, and a real face may go on reacting.", "RPBE": 398.0}, {"member": "Ni(iPr-amd)2", "note": "No temperature can be given in rev-vdW-DF2, r²SCAN+rVV10, optB88-vdW and RPBE. In optB88-vdW it may lie at a temperature above 673 K whose equations couldn't be integrated. The precursor's carbon has no sink in the model's main runs, so any that stays shuts the face, and limits the growth by assumption. A lack of deposition by the precursor alone, or a window's upper end, is therefore no sign that it's stable. In the other limit, if its carbon can also become graphite with no barrier, which may be too easy, the precursor alone still stops up to 650 °C in rev-vdW-DF2. Other residues, or fragments that don't reach bare C, can still shut the face, so that is no sign of stability either."}, {"member": "Ni(iPr-dad)2", "note": "No temperature can be given in rev-vdW-DF2, r²SCAN+rVV10, optB88-vdW and RPBE. In rev-vdW-DF2 and optB88-vdW it may lie at a temperature above 673 K whose equations couldn't be integrated. The precursor's carbon has no sink in the model's main runs, so any that stays shuts the face, and limits the growth by assumption. A lack of deposition by the precursor alone, or a window's upper end, is therefore no sign that it's stable. In the other limit, if its carbon can also become graphite with no barrier, which may be too easy, the precursor alone still stops up to 650 °C in rev-vdW-DF2. Other residues, or fragments that don't reach bare C, can still shut the face, so that is no sign of stability either."}, {"member": "Ni(tmeda)Cl2", "note": "In optB88-vdW it may lie at a temperature above 673 K whose equations couldn't be integrated. With shared crowding, 648 K. Any metal from the precursor by itself grows at this compound face's rates, though it would soon cover the face, so such growth may be false. As the precursor lands, a ligand already lets go of much of its hold on the metal, so its binding includes that, and its first barriers aren't those of the whole molecule. Whether a search finds such a form is partly chance, and can make similar precursors' binding differ by over 2 eV. The precursor's carbon has no sink in the model's main runs, so any that stays shuts the face, and limits the growth by assumption. A lack of deposition by the precursor alone, or a window's upper end, is therefore no sign that it's stable. In the other limit, if its carbon can also become graphite with no barrier, which may be too easy, the precursor alone first goes on depositing at 350 °C in rev-vdW-DF2. Only bare C atoms and chains become graphite, so any other fragments can jam the face, and delay that by over 100 K. Each functional takes free Ni(tmeda)Cl2 at its own lowest spin, with 0 unpaired electrons in rev-vdW-DF2, but 2 in r²SCAN+rVV10 and 2 in RPBE. On the face they all began from rev-vdW-DF2's spin, so one that favours another may bind it too weakly, by up to several tenths of an eV. Near or below the simulated amounts of C*, DFT's layers rebuild the face or react, so their saturation is unsure, and a real face may go on reacting.", "rev-vdW-DF2": 773.0, "r²SCAN+rVV10": 848.0, "optB88-vdW": 848.0, "RPBE": 848.0}, {"member": "NiCl2", "note": "For this halide the functionals may err downhill. rev-vdW-DF2's enthalpy of NiCl2(g) → Ni(s) + Cl2(g) at 25 °C is 0.29 eV, 63% under CCSD(T)'s 0.78 (which uses the metal's measured sublimation), and optB88-vdW's is near it. So their growth, above all by the precursor alone, may be false or begin too cold. Any metal from the precursor by itself grows at this compound face's rates, though it would soon cover the face, so such growth may be false. In rev-vdW-DF2 NiCl2's dose is over 10,000 times its vapour pressure at 50 to 275 °C, so it would probably just condense there. The model doesn't let it, so any growth there may be false.", "rev-vdW-DF2": 523.0, "r²SCAN+rVV10": 923.0, "optB88-vdW": 573.0, "RPBE": 898.0}, {"member": "NiCp(NO)", "note": "No temperature can be given in r²SCAN+rVV10 and optB88-vdW. In optB88-vdW it may lie at a temperature above 673 K whose equations couldn't be integrated. With shared crowding, none. Any metal from the precursor by itself grows at this compound face's rates, though it would soon cover the face, so such growth may be false. As the precursor lands, a ligand already lets go of much of its hold on the metal, so its binding includes that, and its first barriers aren't those of the whole molecule. Whether a search finds such a form is partly chance, and can make similar precursors' binding differ by over 2 eV. The precursor's carbon has no sink in the model's main runs, so any that stays shuts the face, and limits the growth by assumption. A lack of deposition by the precursor alone, or a window's upper end, is therefore no sign that it's stable. In the other limit, if its carbon can also become graphite with no barrier, which may be too easy, the precursor alone still stops up to 650 °C in rev-vdW-DF2. Other residues, or fragments that don't reach bare C, can still shut the face, so that is no sign of stability either. Near or below the simulated amounts of O*, DFT's layers rebuild the face or react, so their saturation is unsure, and a real face may go on reacting.", "rev-vdW-DF2": 898.0, "RPBE": 923.0}]}, {"quantity": "the lowest temperature at which one dose of the precursor by itself leaves a C atom a nm² in broken ligands, in K", "methods_and_checks": ["Our own mean-field simulations of thermal ALD on one face of the film, every 25 °C from 50 to 650 °C, with rate constants from plane-wave DFT: rev-vdW-DF2's structures and vibrations, and each functional's single points. Doses are 10 Pa of the precursor for 2 s and 100 Pa of each co-reactant for 10 s. optB88-vdW is close kin to rev-vdW-DF2, and RPBE has no dispersion, which can give a molecule a false barrier to landing. The model has only the film's own surface and buries free carbon only where a quantity says so, so it can miss the decomposition that ends a real window. It assumes that by-products never return, so that an uphill cycle can run, that a dose of Si or B limits itself, and that just one layer of a compound film can react in a cycle, and mixes freely. It also assumes that H and a co-reactant's own species don't crowd the precursor's, though in DFT's layers they do. Many windows rest on that, so a note gives rev-vdW-DF2's value with shared crowding where it differs. Each cycle has its own list of steps, whose choice can change a carbon-bearing precursor's growth hundreds of times, and decide whether there is any. A full layer can jam, since a step's products need their whole size in it, which can give a false lack of growth. Growth can be very sensitive to those sizes: making one residue 7% smaller cut one cycle's a hundredfold, and giving fragments that differ only in H their own sizes, in place of one, moved some onsets by over 200 K, in several functionals alike. Growth counts as the film's where it's near its composition, the precursor doesn't go on depositing with its residues, and no one foreign solid stays favoured, with over one atom a nm² of its foreign elements on the face, through all the doses (in unlimited growth, the precursor's) of the last cycle, or of most of the last ones where they swing. One usually is after some dose, so a real film may be impure. Growth doesn't count as self-limited where a longer dose of the precursor, or of a co-reactant with Al or Zn, was found to raise the deposit steeply, to several layers. All four functionals put every checked deposition from a halide, a carbonyl or RuO4 too far uphill, by about half of its enthalpy's mean size, so a lack of growth, or etching, may be false even where they agree. This model missed our pass mark against published processes (70% of each outcome right, and temperatures within 50 K, better than guessing their median and 75% in order). So did an earlier version, whose cases guided its changes. It ran at its own doses, on flat faces, and is fitted to no case, but wasn't built blind to any. Growth counted, self-limited or not, at any temperature that the paper tried, unless one foreign solid stayed favoured. The figures are rev-vdW-DF2's. Its new cases are too few for a pass. Of 6 processes that grew the metal, it grew it in 3, but all of those are just old cases with one more dose. In 6 that grew an oxide or a nitride, it grew no metal, but nothing else either. For 7 precursors, its temperatures of decomposition were a mean 219 K from the published ones (42% of the absolute temperature; +162 K with its sign), or 120 K (23%; +40 K) if their carbon can become graphite, against 85 K for guessing their median. Many of the published ones are only upper bounds, and one is disputed. On the old cases, which are no test of the changes, it grew the metal in 19 of the 24 that did (RPBE in 4, and rev-vdW-DF2 in 2 if every adsorbate crowds every other), and wrongly in 3 of the 11 that didn't. It was off by 78 K (16%; +58 K) in 18 lowest reported temperatures of growth, against 47 K for guessing, and by 267 K (50%; +255 K) in 8 of decomposition, or 126 K (24%; +37 K) with graphite, against 86 K. Temperatures outside 50 to 650 °C count as those ends, and without graphite 9 of the 15 precursors didn't decompose below 650 °C. Most of the processes that grew the metal burn the ligands of Ru, Rh or Ir, and none confirms the model's growth from a chloride, or of a silicide or an aluminide. The model also missed our pass mark on published processes for Co, Cu, Ni, Pt, W and four nitrides, with no silicide or aluminide among them. They were listed beforehand, but the model was then changed after runs on closely related cycles, and a few weren't calculated. In rev-vdW-DF2 it grew the metal in 13 of 15 that did (7 if every adsorbate crowds every other, and 4 in RPBE), though two of those were only a Cu precursor's own decomposition. The count stayed at 13 until more of nitrogen's steps were added, which made it 14, but that came after these results had been seen, so the gain is no test. It grew the metal in just 2 of 12 more that had been set aside as poorer tests. It grew a conducting nitride in 2 of 10 that did, and only from 450 °C. Of 28 that gave an oxide, another nitride or nothing, it wrongly grew the conductor in 11 (4 with that crowding), and nothing in 14. With O₂ or O₃ as the only co-reactant, all 12 processes of Co, Cu, Ni and W really gave oxides, but it gave the metal in 7. It was off by a mean 122 K (23% of the absolute temperature; +89 K with its sign) in 11 lowest reported temperatures of growth, most of all on the nitrides, against 79 K for guessing their median. In 11 temperatures of decomposition, many only bounds and none on Cu or Ni, it was off by 264 K (51%; +264 K), or 135 K (26%; +84 K) with graphite, against 66 K. Those figures count as 650 °C the 2 that didn't grow below that, and the 7 that didn't decompose (1 with graphite)."], "members": [{"member": "Ni(CH2CHCH2)2", "note": "Perhaps lower in rev-vdW-DF2, r²SCAN+rVV10, optB88-vdW and RPBE. With shared crowding, 373 K. Any metal from the precursor by itself grows at this compound face's rates, though it would soon cover the face, so such growth may be false. The precursor's carbon has no sink in the model's main runs, so any that stays shuts the face, and limits the growth by assumption. A lack of deposition by the precursor alone, or a window's upper end, is therefore no sign that it's stable. In the other limit, if its carbon can also become graphite with no barrier, which may be too easy, the precursor alone first goes on depositing at 575 °C in rev-vdW-DF2. Only bare C atoms and chains become graphite, so any other fragments can jam the face, and delay that by over 100 K."}, {"member": "Ni(CH2CHCH2)Cp", "note": "Perhaps lower in rev-vdW-DF2, r²SCAN+rVV10, optB88-vdW and RPBE. With shared crowding, 423 K. Any metal from the precursor by itself grows at this compound face's rates, though it would soon cover the face, so such growth may be false. As the precursor lands, a ligand already lets go of much of its hold on the metal, so its binding includes that, and its first barriers aren't those of the whole molecule. Whether a search finds such a form is partly chance, and can make similar precursors' binding differ by over 2 eV. The precursor's carbon has no sink in the model's main runs, so any that stays shuts the face, and limits the growth by assumption. A lack of deposition by the precursor alone, or a window's upper end, is therefore no sign that it's stable. In the other limit, if its carbon can also become graphite with no barrier, which may be too easy, the precursor alone first goes on depositing at 450 °C in rev-vdW-DF2. Only bare C atoms and chains become graphite, so any other fragments can jam the face, and delay that by over 100 K."}, {"member": "Ni(CO)4", "note": "Perhaps lower in rev-vdW-DF2, optB88-vdW and RPBE. Any metal from the precursor by itself grows at this compound face's rates, though it would soon cover the face, so such growth may be false. The precursor's carbon has no sink in the model's main runs, so any that stays shuts the face, and limits the growth by assumption. A lack of deposition by the precursor alone, or a window's upper end, is therefore no sign that it's stable. In the other limit, if its carbon can also become graphite with no barrier, which may be too easy, the precursor alone first goes on depositing at 125 °C in rev-vdW-DF2. Only bare C atoms and chains become graphite, so any other fragments can jam the face, and delay that by over 100 K. Near or below the simulated amounts of O*, DFT's layers rebuild the face or react, so their saturation is unsure, and a real face may go on reacting.", "r²SCAN+rVV10": 373.0}, {"member": "Ni(EtCp)2", "note": "Perhaps lower in rev-vdW-DF2, r²SCAN+rVV10, optB88-vdW and RPBE. The precursor's carbon has no sink in the model's main runs, so any that stays shuts the face, and limits the growth by assumption. A lack of deposition by the precursor alone, or a window's upper end, is therefore no sign that it's stable. In the other limit, if its carbon can also become graphite with no barrier, which may be too easy, the precursor alone first goes on depositing at 400 °C in rev-vdW-DF2. Only bare C atoms and chains become graphite, so any other fragments can jam the face, and delay that by over 100 K."}, {"member": "Ni(Me-amd)2", "note": "Perhaps lower in rev-vdW-DF2, r²SCAN+rVV10, optB88-vdW and RPBE. Any metal from the precursor by itself grows at this compound face's rates, though it would soon cover the face, so such growth may be false. As the precursor lands, a ligand already lets go of much of its hold on the metal, so its binding includes that, and its first barriers aren't those of the whole molecule. Whether a search finds such a form is partly chance, and can make similar precursors' binding differ by over 2 eV. The precursor's carbon has no sink in the model's main runs, so any that stays shuts the face, and limits the growth by assumption. A lack of deposition by the precursor alone, or a window's upper end, is therefore no sign that it's stable. In the other limit, if its carbon can also become graphite with no barrier, which may be too easy, the precursor alone first goes on depositing at 50 °C in rev-vdW-DF2. Only bare C atoms and chains become graphite, so any other fragments can jam the face, and delay that by over 100 K. Near or below the simulated amounts of NH*, DFT's layers rebuild the face or react, so their saturation is unsure, and a real face may go on reacting."}, {"member": "Ni(acac)2", "note": "Perhaps lower in rev-vdW-DF2, r²SCAN+rVV10, optB88-vdW and RPBE. As the precursor lands, a ligand already lets go of much of its hold on the metal, so its binding includes that, and its first barriers aren't those of the whole molecule. Whether a search finds such a form is partly chance, and can make similar precursors' binding differ by over 2 eV. The precursor's carbon has no sink in the model's main runs, so any that stays shuts the face, and limits the growth by assumption. A lack of deposition by the precursor alone, or a window's upper end, is therefore no sign that it's stable. In the other limit, if its carbon can also become graphite with no barrier, which may be too easy, the precursor alone still stops up to 650 °C in rev-vdW-DF2. Other residues, or fragments that don't reach bare C, can still shut the face, so that is no sign of stability either. Near or below the simulated amounts of O*, DFT's layers rebuild the face or react, so their saturation is unsure, and a real face may go on reacting."}, {"member": "Ni(dmap)2", "note": "Perhaps lower in optB88-vdW. With shared crowding, 373 K. Any metal from the precursor by itself grows at this compound face's rates, though it would soon cover the face, so such growth may be false. As the precursor lands, a ligand already lets go of much of its hold on the metal, so its binding includes that, and its first barriers aren't those of the whole molecule. Whether a search finds such a form is partly chance, and can make similar precursors' binding differ by over 2 eV. The precursor's carbon has no sink in the model's main runs, so any that stays shuts the face, and limits the growth by assumption. A lack of deposition by the precursor alone, or a window's upper end, is therefore no sign that it's stable. In the other limit, if its carbon can also become graphite with no barrier, which may be too easy, the precursor alone first goes on depositing at 50 °C in rev-vdW-DF2. Only bare C atoms and chains become graphite, so any other fragments can jam the face, and delay that by over 100 K. Near or below the simulated amounts of O*, DFT's layers rebuild the face or react, so their saturation is unsure, and a real face may go on reacting.", "rev-vdW-DF2": 398.0, "r²SCAN+rVV10": 423.0, "RPBE": 423.0}, {"member": "Ni(iPr-amd)2", "note": "None up to 923 K in RPBE. Perhaps lower in rev-vdW-DF2, r²SCAN+rVV10 and optB88-vdW. The precursor's carbon has no sink in the model's main runs, so any that stays shuts the face, and limits the growth by assumption. A lack of deposition by the precursor alone, or a window's upper end, is therefore no sign that it's stable. In the other limit, if its carbon can also become graphite with no barrier, which may be too easy, the precursor alone still stops up to 650 °C in rev-vdW-DF2. Other residues, or fragments that don't reach bare C, can still shut the face, so that is no sign of stability either."}, {"member": "Ni(iPr-dad)2", "note": "None up to 923 K in RPBE. Perhaps lower in rev-vdW-DF2, r²SCAN+rVV10 and optB88-vdW. The precursor's carbon has no sink in the model's main runs, so any that stays shuts the face, and limits the growth by assumption. A lack of deposition by the precursor alone, or a window's upper end, is therefore no sign that it's stable. In the other limit, if its carbon can also become graphite with no barrier, which may be too easy, the precursor alone still stops up to 650 °C in rev-vdW-DF2. Other residues, or fragments that don't reach bare C, can still shut the face, so that is no sign of stability either."}, {"member": "Ni(tmeda)Cl2", "note": "None up to 923 K in RPBE. Perhaps lower in rev-vdW-DF2 and r²SCAN+rVV10. Any metal from the precursor by itself grows at this compound face's rates, though it would soon cover the face, so such growth may be false. As the precursor lands, a ligand already lets go of much of its hold on the metal, so its binding includes that, and its first barriers aren't those of the whole molecule. Whether a search finds such a form is partly chance, and can make similar precursors' binding differ by over 2 eV. The precursor's carbon has no sink in the model's main runs, so any that stays shuts the face, and limits the growth by assumption. A lack of deposition by the precursor alone, or a window's upper end, is therefore no sign that it's stable. In the other limit, if its carbon can also become graphite with no barrier, which may be too easy, the precursor alone first goes on depositing at 350 °C in rev-vdW-DF2. Only bare C atoms and chains become graphite, so any other fragments can jam the face, and delay that by over 100 K. Each functional takes free Ni(tmeda)Cl2 at its own lowest spin, with 0 unpaired electrons in rev-vdW-DF2, but 2 in r²SCAN+rVV10 and 2 in RPBE. On the face they all began from rev-vdW-DF2's spin, so one that favours another may bind it too weakly, by up to several tenths of an eV. Near or below the simulated amounts of C*, DFT's layers rebuild the face or react, so their saturation is unsure, and a real face may go on reacting.", "optB88-vdW": 348.0}, {"member": "NiCp(NO)", "note": "In optB88-vdW it may lie at a temperature above 673 K whose equations couldn't be integrated. With shared crowding, 448 K. Any metal from the precursor by itself grows at this compound face's rates, though it would soon cover the face, so such growth may be false. As the precursor lands, a ligand already lets go of much of its hold on the metal, so its binding includes that, and its first barriers aren't those of the whole molecule. Whether a search finds such a form is partly chance, and can make similar precursors' binding differ by over 2 eV. The precursor's carbon has no sink in the model's main runs, so any that stays shuts the face, and limits the growth by assumption. A lack of deposition by the precursor alone, or a window's upper end, is therefore no sign that it's stable. In the other limit, if its carbon can also become graphite with no barrier, which may be too easy, the precursor alone still stops up to 650 °C in rev-vdW-DF2. Other residues, or fragments that don't reach bare C, can still shut the face, so that is no sign of stability either. Near or below the simulated amounts of O*, DFT's layers rebuild the face or react, so their saturation is unsure, and a real face may go on reacting.", "rev-vdW-DF2": 698.0, "r²SCAN+rVV10": 498.0, "optB88-vdW": 873.0, "RPBE": 798.0}]}, {"quantity": "the lowest temperature at which the precursor by itself goes on depositing if its carbon can also become graphite with no barrier, in K", "methods_and_checks": ["Our own mean-field simulations of thermal ALD on one face of the film, every 25 °C from 50 to 650 °C, with rate constants from plane-wave DFT: rev-vdW-DF2's structures and vibrations, and each functional's single points. Doses are 10 Pa of the precursor for 2 s and 100 Pa of each co-reactant for 10 s. optB88-vdW is close kin to rev-vdW-DF2, and RPBE has no dispersion, which can give a molecule a false barrier to landing. The model has only the film's own surface and buries free carbon only where a quantity says so, so it can miss the decomposition that ends a real window. It assumes that by-products never return, so that an uphill cycle can run, that a dose of Si or B limits itself, and that just one layer of a compound film can react in a cycle, and mixes freely. It also assumes that H and a co-reactant's own species don't crowd the precursor's, though in DFT's layers they do. Many windows rest on that, so a note gives rev-vdW-DF2's value with shared crowding where it differs. Each cycle has its own list of steps, whose choice can change a carbon-bearing precursor's growth hundreds of times, and decide whether there is any. A full layer can jam, since a step's products need their whole size in it, which can give a false lack of growth. Growth can be very sensitive to those sizes: making one residue 7% smaller cut one cycle's a hundredfold, and giving fragments that differ only in H their own sizes, in place of one, moved some onsets by over 200 K, in several functionals alike. Growth counts as the film's where it's near its composition, the precursor doesn't go on depositing with its residues, and no one foreign solid stays favoured, with over one atom a nm² of its foreign elements on the face, through all the doses (in unlimited growth, the precursor's) of the last cycle, or of most of the last ones where they swing. One usually is after some dose, so a real film may be impure. Growth doesn't count as self-limited where a longer dose of the precursor, or of a co-reactant with Al or Zn, was found to raise the deposit steeply, to several layers. All four functionals put every checked deposition from a halide, a carbonyl or RuO4 too far uphill, by about half of its enthalpy's mean size, so a lack of growth, or etching, may be false even where they agree. This model missed our pass mark against published processes (70% of each outcome right, and temperatures within 50 K, better than guessing their median and 75% in order). So did an earlier version, whose cases guided its changes. It ran at its own doses, on flat faces, and is fitted to no case, but wasn't built blind to any. Growth counted, self-limited or not, at any temperature that the paper tried, unless one foreign solid stayed favoured. The figures are rev-vdW-DF2's. Its new cases are too few for a pass. Of 6 processes that grew the metal, it grew it in 3, but all of those are just old cases with one more dose. In 6 that grew an oxide or a nitride, it grew no metal, but nothing else either. For 7 precursors, its temperatures of decomposition were a mean 219 K from the published ones (42% of the absolute temperature; +162 K with its sign), or 120 K (23%; +40 K) if their carbon can become graphite, against 85 K for guessing their median. Many of the published ones are only upper bounds, and one is disputed. On the old cases, which are no test of the changes, it grew the metal in 19 of the 24 that did (RPBE in 4, and rev-vdW-DF2 in 2 if every adsorbate crowds every other), and wrongly in 3 of the 11 that didn't. It was off by 78 K (16%; +58 K) in 18 lowest reported temperatures of growth, against 47 K for guessing, and by 267 K (50%; +255 K) in 8 of decomposition, or 126 K (24%; +37 K) with graphite, against 86 K. Temperatures outside 50 to 650 °C count as those ends, and without graphite 9 of the 15 precursors didn't decompose below 650 °C. Most of the processes that grew the metal burn the ligands of Ru, Rh or Ir, and none confirms the model's growth from a chloride, or of a silicide or an aluminide. The model also missed our pass mark on published processes for Co, Cu, Ni, Pt, W and four nitrides, with no silicide or aluminide among them. They were listed beforehand, but the model was then changed after runs on closely related cycles, and a few weren't calculated. In rev-vdW-DF2 it grew the metal in 13 of 15 that did (7 if every adsorbate crowds every other, and 4 in RPBE), though two of those were only a Cu precursor's own decomposition. The count stayed at 13 until more of nitrogen's steps were added, which made it 14, but that came after these results had been seen, so the gain is no test. It grew the metal in just 2 of 12 more that had been set aside as poorer tests. It grew a conducting nitride in 2 of 10 that did, and only from 450 °C. Of 28 that gave an oxide, another nitride or nothing, it wrongly grew the conductor in 11 (4 with that crowding), and nothing in 14. With O₂ or O₃ as the only co-reactant, all 12 processes of Co, Cu, Ni and W really gave oxides, but it gave the metal in 7. It was off by a mean 122 K (23% of the absolute temperature; +89 K with its sign) in 11 lowest reported temperatures of growth, most of all on the nitrides, against 79 K for guessing their median. In 11 temperatures of decomposition, many only bounds and none on Cu or Ni, it was off by 264 K (51%; +264 K), or 135 K (26%; +84 K) with graphite, against 66 K. Those figures count as 650 °C the 2 that didn't grow below that, and the 7 that didn't decompose (1 with graphite)."], "members": [{"member": "Ni(CH2CHCH2)2", "note": "In optB88-vdW it may lie at a temperature above 673 K whose equations couldn't be integrated. With shared crowding, 823 K. Any metal from the precursor by itself grows at this compound face's rates, though it would soon cover the face, so such growth may be false. The precursor's carbon has no sink in the model's main runs, so any that stays shuts the face, and limits the growth by assumption. A lack of deposition by the precursor alone, or a window's upper end, is therefore no sign that it's stable. In the other limit, if its carbon can also become graphite with no barrier, which may be too easy, the precursor alone first goes on depositing at 575 °C in rev-vdW-DF2. Only bare C atoms and chains become graphite, so any other fragments can jam the face, and delay that by over 100 K.", "rev-vdW-DF2": 848.0, "r²SCAN+rVV10": 923.0, "optB88-vdW": 848.0, "RPBE": 873.0}, {"member": "Ni(CH2CHCH2)Cp", "note": "With shared crowding, 773 K. Any metal from the precursor by itself grows at this compound face's rates, though it would soon cover the face, so such growth may be false. As the precursor lands, a ligand already lets go of much of its hold on the metal, so its binding includes that, and its first barriers aren't those of the whole molecule. Whether a search finds such a form is partly chance, and can make similar precursors' binding differ by over 2 eV. The precursor's carbon has no sink in the model's main runs, so any that stays shuts the face, and limits the growth by assumption. A lack of deposition by the precursor alone, or a window's upper end, is therefore no sign that it's stable. In the other limit, if its carbon can also become graphite with no barrier, which may be too easy, the precursor alone first goes on depositing at 450 °C in rev-vdW-DF2. Only bare C atoms and chains become graphite, so any other fragments can jam the face, and delay that by over 100 K.", "rev-vdW-DF2": 723.0, "r²SCAN+rVV10": 723.0, "optB88-vdW": 698.0, "RPBE": 698.0}, {"member": "Ni(CO)4", "note": "Any metal from the precursor by itself grows at this compound face's rates, though it would soon cover the face, so such growth may be false. The precursor's carbon has no sink in the model's main runs, so any that stays shuts the face, and limits the growth by assumption. A lack of deposition by the precursor alone, or a window's upper end, is therefore no sign that it's stable. In the other limit, if its carbon can also become graphite with no barrier, which may be too easy, the precursor alone first goes on depositing at 125 °C in rev-vdW-DF2. Only bare C atoms and chains become graphite, so any other fragments can jam the face, and delay that by over 100 K. Near or below the simulated amounts of O*, DFT's layers rebuild the face or react, so their saturation is unsure, and a real face may go on reacting.", "rev-vdW-DF2": 398.0, "r²SCAN+rVV10": 448.0, "optB88-vdW": 373.0, "RPBE": 598.0}, {"member": "Ni(EtCp)2", "note": "No temperature can be given in RPBE. With shared crowding, none. The precursor's carbon has no sink in the model's main runs, so any that stays shuts the face, and limits the growth by assumption. A lack of deposition by the precursor alone, or a window's upper end, is therefore no sign that it's stable. In the other limit, if its carbon can also become graphite with no barrier, which may be too easy, the precursor alone first goes on depositing at 400 °C in rev-vdW-DF2. Only bare C atoms and chains become graphite, so any other fragments can jam the face, and delay that by over 100 K.", "rev-vdW-DF2": 673.0, "r²SCAN+rVV10": 723.0, "optB88-vdW": 673.0}, {"member": "Ni(Me-amd)2", "note": "Perhaps lower in rev-vdW-DF2. With shared crowding, 448 K. Any metal from the precursor by itself grows at this compound face's rates, though it would soon cover the face, so such growth may be false. As the precursor lands, a ligand already lets go of much of its hold on the metal, so its binding includes that, and its first barriers aren't those of the whole molecule. Whether a search finds such a form is partly chance, and can make similar precursors' binding differ by over 2 eV. The precursor's carbon has no sink in the model's main runs, so any that stays shuts the face, and limits the growth by assumption. A lack of deposition by the precursor alone, or a window's upper end, is therefore no sign that it's stable. In the other limit, if its carbon can also become graphite with no barrier, which may be too easy, the precursor alone first goes on depositing at 50 °C in rev-vdW-DF2. Only bare C atoms and chains become graphite, so any other fragments can jam the face, and delay that by over 100 K. Near or below the simulated amounts of NH*, DFT's layers rebuild the face or react, so their saturation is unsure, and a real face may go on reacting.", "r²SCAN+rVV10": 373.0, "optB88-vdW": 348.0, "RPBE": 348.0}, {"member": "Ni(acac)2", "note": "No temperature can be given in rev-vdW-DF2, r²SCAN+rVV10, optB88-vdW and RPBE. As the precursor lands, a ligand already lets go of much of its hold on the metal, so its binding includes that, and its first barriers aren't those of the whole molecule. Whether a search finds such a form is partly chance, and can make similar precursors' binding differ by over 2 eV. The precursor's carbon has no sink in the model's main runs, so any that stays shuts the face, and limits the growth by assumption. A lack of deposition by the precursor alone, or a window's upper end, is therefore no sign that it's stable. In the other limit, if its carbon can also become graphite with no barrier, which may be too easy, the precursor alone still stops up to 650 °C in rev-vdW-DF2. Other residues, or fragments that don't reach bare C, can still shut the face, so that is no sign of stability either. Near or below the simulated amounts of O*, DFT's layers rebuild the face or react, so their saturation is unsure, and a real face may go on reacting."}, {"member": "Ni(dmap)2", "note": "Perhaps lower in rev-vdW-DF2, r²SCAN+rVV10 and optB88-vdW. With shared crowding, 373 K. Any metal from the precursor by itself grows at this compound face's rates, though it would soon cover the face, so such growth may be false. As the precursor lands, a ligand already lets go of much of its hold on the metal, so its binding includes that, and its first barriers aren't those of the whole molecule. Whether a search finds such a form is partly chance, and can make similar precursors' binding differ by over 2 eV. The precursor's carbon has no sink in the model's main runs, so any that stays shuts the face, and limits the growth by assumption. A lack of deposition by the precursor alone, or a window's upper end, is therefore no sign that it's stable. In the other limit, if its carbon can also become graphite with no barrier, which may be too easy, the precursor alone first goes on depositing at 50 °C in rev-vdW-DF2. Only bare C atoms and chains become graphite, so any other fragments can jam the face, and delay that by over 100 K. Near or below the simulated amounts of O*, DFT's layers rebuild the face or react, so their saturation is unsure, and a real face may go on reacting.", "RPBE": 398.0}, {"member": "Ni(iPr-amd)2", "note": "No temperature can be given in rev-vdW-DF2, r²SCAN+rVV10, optB88-vdW and RPBE. In optB88-vdW it may lie at a temperature above 673 K whose equations couldn't be integrated. The precursor's carbon has no sink in the model's main runs, so any that stays shuts the face, and limits the growth by assumption. A lack of deposition by the precursor alone, or a window's upper end, is therefore no sign that it's stable. In the other limit, if its carbon can also become graphite with no barrier, which may be too easy, the precursor alone still stops up to 650 °C in rev-vdW-DF2. Other residues, or fragments that don't reach bare C, can still shut the face, so that is no sign of stability either."}, {"member": "Ni(iPr-dad)2", "note": "No temperature can be given in rev-vdW-DF2, r²SCAN+rVV10, optB88-vdW and RPBE. In rev-vdW-DF2 and optB88-vdW it may lie at a temperature above 673 K whose equations couldn't be integrated. The precursor's carbon has no sink in the model's main runs, so any that stays shuts the face, and limits the growth by assumption. A lack of deposition by the precursor alone, or a window's upper end, is therefore no sign that it's stable. In the other limit, if its carbon can also become graphite with no barrier, which may be too easy, the precursor alone still stops up to 650 °C in rev-vdW-DF2. Other residues, or fragments that don't reach bare C, can still shut the face, so that is no sign of stability either."}, {"member": "Ni(tmeda)Cl2", "note": "With shared crowding, 648 K. Any metal from the precursor by itself grows at this compound face's rates, though it would soon cover the face, so such growth may be false. As the precursor lands, a ligand already lets go of much of its hold on the metal, so its binding includes that, and its first barriers aren't those of the whole molecule. Whether a search finds such a form is partly chance, and can make similar precursors' binding differ by over 2 eV. The precursor's carbon has no sink in the model's main runs, so any that stays shuts the face, and limits the growth by assumption. A lack of deposition by the precursor alone, or a window's upper end, is therefore no sign that it's stable. In the other limit, if its carbon can also become graphite with no barrier, which may be too easy, the precursor alone first goes on depositing at 350 °C in rev-vdW-DF2. Only bare C atoms and chains become graphite, so any other fragments can jam the face, and delay that by over 100 K. Each functional takes free Ni(tmeda)Cl2 at its own lowest spin, with 0 unpaired electrons in rev-vdW-DF2, but 2 in r²SCAN+rVV10 and 2 in RPBE. On the face they all began from rev-vdW-DF2's spin, so one that favours another may bind it too weakly, by up to several tenths of an eV. Near or below the simulated amounts of C*, DFT's layers rebuild the face or react, so their saturation is unsure, and a real face may go on reacting.", "rev-vdW-DF2": 623.0, "r²SCAN+rVV10": 648.0, "optB88-vdW": 623.0, "RPBE": 848.0}, {"member": "NiCp(NO)", "note": "No temperature can be given in rev-vdW-DF2, r²SCAN+rVV10, optB88-vdW and RPBE. In optB88-vdW it may lie at a temperature above 673 K whose equations couldn't be integrated. Any metal from the precursor by itself grows at this compound face's rates, though it would soon cover the face, so such growth may be false. As the precursor lands, a ligand already lets go of much of its hold on the metal, so its binding includes that, and its first barriers aren't those of the whole molecule. Whether a search finds such a form is partly chance, and can make similar precursors' binding differ by over 2 eV. The precursor's carbon has no sink in the model's main runs, so any that stays shuts the face, and limits the growth by assumption. A lack of deposition by the precursor alone, or a window's upper end, is therefore no sign that it's stable. In the other limit, if its carbon can also become graphite with no barrier, which may be too easy, the precursor alone still stops up to 650 °C in rev-vdW-DF2. Other residues, or fragments that don't reach bare C, can still shut the face, so that is no sign of stability either. Near or below the simulated amounts of O*, DFT's layers rebuild the face or react, so their saturation is unsure, and a real face may go on reacting."}]}, {"quantity": "the width of the film's window of self-limited growth up to 400 °C, in K (25 for each temperature in it)", "methods_and_checks": ["Our own mean-field simulations of thermal ALD on one face of the film, every 25 °C from 50 to 650 °C, with rate constants from plane-wave DFT: rev-vdW-DF2's structures and vibrations, and each functional's single points. Doses are 10 Pa of the precursor for 2 s and 100 Pa of each co-reactant for 10 s. optB88-vdW is close kin to rev-vdW-DF2, and RPBE has no dispersion, which can give a molecule a false barrier to landing. The model has only the film's own surface and buries free carbon only where a quantity says so, so it can miss the decomposition that ends a real window. It assumes that by-products never return, so that an uphill cycle can run, that a dose of Si or B limits itself, and that just one layer of a compound film can react in a cycle, and mixes freely. It also assumes that H and a co-reactant's own species don't crowd the precursor's, though in DFT's layers they do. Many windows rest on that, so a note gives rev-vdW-DF2's value with shared crowding where it differs. Each cycle has its own list of steps, whose choice can change a carbon-bearing precursor's growth hundreds of times, and decide whether there is any. A full layer can jam, since a step's products need their whole size in it, which can give a false lack of growth. Growth can be very sensitive to those sizes: making one residue 7% smaller cut one cycle's a hundredfold, and giving fragments that differ only in H their own sizes, in place of one, moved some onsets by over 200 K, in several functionals alike. Growth counts as the film's where it's near its composition, the precursor doesn't go on depositing with its residues, and no one foreign solid stays favoured, with over one atom a nm² of its foreign elements on the face, through all the doses (in unlimited growth, the precursor's) of the last cycle, or of most of the last ones where they swing. One usually is after some dose, so a real film may be impure. Growth doesn't count as self-limited where a longer dose of the precursor, or of a co-reactant with Al or Zn, was found to raise the deposit steeply, to several layers. All four functionals put every checked deposition from a halide, a carbonyl or RuO4 too far uphill, by about half of its enthalpy's mean size, so a lack of growth, or etching, may be false even where they agree. This model missed our pass mark against published processes (70% of each outcome right, and temperatures within 50 K, better than guessing their median and 75% in order). So did an earlier version, whose cases guided its changes. It ran at its own doses, on flat faces, and is fitted to no case, but wasn't built blind to any. Growth counted, self-limited or not, at any temperature that the paper tried, unless one foreign solid stayed favoured. The figures are rev-vdW-DF2's. Its new cases are too few for a pass. Of 6 processes that grew the metal, it grew it in 3, but all of those are just old cases with one more dose. In 6 that grew an oxide or a nitride, it grew no metal, but nothing else either. For 7 precursors, its temperatures of decomposition were a mean 219 K from the published ones (42% of the absolute temperature; +162 K with its sign), or 120 K (23%; +40 K) if their carbon can become graphite, against 85 K for guessing their median. Many of the published ones are only upper bounds, and one is disputed. On the old cases, which are no test of the changes, it grew the metal in 19 of the 24 that did (RPBE in 4, and rev-vdW-DF2 in 2 if every adsorbate crowds every other), and wrongly in 3 of the 11 that didn't. It was off by 78 K (16%; +58 K) in 18 lowest reported temperatures of growth, against 47 K for guessing, and by 267 K (50%; +255 K) in 8 of decomposition, or 126 K (24%; +37 K) with graphite, against 86 K. Temperatures outside 50 to 650 °C count as those ends, and without graphite 9 of the 15 precursors didn't decompose below 650 °C. Most of the processes that grew the metal burn the ligands of Ru, Rh or Ir, and none confirms the model's growth from a chloride, or of a silicide or an aluminide. The model also missed our pass mark on published processes for Co, Cu, Ni, Pt, W and four nitrides, with no silicide or aluminide among them. They were listed beforehand, but the model was then changed after runs on closely related cycles, and a few weren't calculated. In rev-vdW-DF2 it grew the metal in 13 of 15 that did (7 if every adsorbate crowds every other, and 4 in RPBE), though two of those were only a Cu precursor's own decomposition. The count stayed at 13 until more of nitrogen's steps were added, which made it 14, but that came after these results had been seen, so the gain is no test. It grew the metal in just 2 of 12 more that had been set aside as poorer tests. It grew a conducting nitride in 2 of 10 that did, and only from 450 °C. Of 28 that gave an oxide, another nitride or nothing, it wrongly grew the conductor in 11 (4 with that crowding), and nothing in 14. With O₂ or O₃ as the only co-reactant, all 12 processes of Co, Cu, Ni and W really gave oxides, but it gave the metal in 7. It was off by a mean 122 K (23% of the absolute temperature; +89 K with its sign) in 11 lowest reported temperatures of growth, most of all on the nitrides, against 79 K for guessing their median. In 11 temperatures of decomposition, many only bounds and none on Cu or Ni, it was off by 264 K (51%; +264 K), or 135 K (26%; +84 K) with graphite, against 66 K. Those figures count as 650 °C the 2 that didn't grow below that, and the 7 that didn't decompose (1 with graphite)."], "members": [{"member": "Ni(CH2CHCH2)2", "note": "Any metal from the precursor by itself grows at this compound face's rates, though it would soon cover the face, so such growth may be false. The precursor's carbon has no sink in the model's main runs, so any that stays shuts the face, and limits the growth by assumption. A lack of deposition by the precursor alone, or a window's upper end, is therefore no sign that it's stable. In the other limit, if its carbon can also become graphite with no barrier, which may be too easy, the precursor alone first goes on depositing at 575 °C in rev-vdW-DF2. Only bare C atoms and chains become graphite, so any other fragments can jam the face, and delay that by over 100 K. ", "rev-vdW-DF2": 0.0, "r²SCAN+rVV10": 0.0, "optB88-vdW": 0.0, "RPBE": 0.0}, {"member": "Ni(CH2CHCH2)Cp", "note": "Any metal from the precursor by itself grows at this compound face's rates, though it would soon cover the face, so such growth may be false. As the precursor lands, a ligand already lets go of much of its hold on the metal, so its binding includes that, and its first barriers aren't those of the whole molecule. Whether a search finds such a form is partly chance, and can make similar precursors' binding differ by over 2 eV. The precursor's carbon has no sink in the model's main runs, so any that stays shuts the face, and limits the growth by assumption. A lack of deposition by the precursor alone, or a window's upper end, is therefore no sign that it's stable. In the other limit, if its carbon can also become graphite with no barrier, which may be too easy, the precursor alone first goes on depositing at 450 °C in rev-vdW-DF2. Only bare C atoms and chains become graphite, so any other fragments can jam the face, and delay that by over 100 K. At 50 °C in r²SCAN+rVV10; 350 °C in optB88-vdW the cycles don't settle, but swing, and their mean is given. Such swings need the model's uniform layer, and may not be real. In rev-vdW-DF2 at 350 to 375 °C a dose converts or removes nearly all of the main solid in the one layer within reach, so with a deeper reach it might go on.", "rev-vdW-DF2": 0.0, "r²SCAN+rVV10": 0.0, "optB88-vdW": 0.0, "RPBE": 0.0}, {"member": "Ni(CO)4", "note": "Any metal from the precursor by itself grows at this compound face's rates, though it would soon cover the face, so such growth may be false. The precursor's carbon has no sink in the model's main runs, so any that stays shuts the face, and limits the growth by assumption. A lack of deposition by the precursor alone, or a window's upper end, is therefore no sign that it's stable. In the other limit, if its carbon can also become graphite with no barrier, which may be too easy, the precursor alone first goes on depositing at 125 °C in rev-vdW-DF2. Only bare C atoms and chains become graphite, so any other fragments can jam the face, and delay that by over 100 K. At 325 to 350 °C in optB88-vdW the cycles don't settle, but swing, and their mean is given. Such swings need the model's uniform layer, and may not be real. In rev-vdW-DF2 at 250 to 400 °C a dose converts or removes nearly all of the main solid in the one layer within reach, so with a deeper reach it might go on. Near or below the simulated amounts of O*, DFT's layers rebuild the face or react, so their saturation is unsure, and a real face may go on reacting.", "rev-vdW-DF2": 0.0, "r²SCAN+rVV10": 0.0, "optB88-vdW": 0.0, "RPBE": 0.0}, {"member": "Ni(EtCp)2", "note": "The precursor's carbon has no sink in the model's main runs, so any that stays shuts the face, and limits the growth by assumption. A lack of deposition by the precursor alone, or a window's upper end, is therefore no sign that it's stable. In the other limit, if its carbon can also become graphite with no barrier, which may be too easy, the precursor alone first goes on depositing at 400 °C in rev-vdW-DF2. Only bare C atoms and chains become graphite, so any other fragments can jam the face, and delay that by over 100 K.", "rev-vdW-DF2": 0.0, "r²SCAN+rVV10": 0.0, "optB88-vdW": 0.0, "RPBE": 0.0}, {"member": "Ni(Me-amd)2", "note": "Any metal from the precursor by itself grows at this compound face's rates, though it would soon cover the face, so such growth may be false. As the precursor lands, a ligand already lets go of much of its hold on the metal, so its binding includes that, and its first barriers aren't those of the whole molecule. Whether a search finds such a form is partly chance, and can make similar precursors' binding differ by over 2 eV. The precursor's carbon has no sink in the model's main runs, so any that stays shuts the face, and limits the growth by assumption. A lack of deposition by the precursor alone, or a window's upper end, is therefore no sign that it's stable. In the other limit, if its carbon can also become graphite with no barrier, which may be too easy, the precursor alone first goes on depositing at 50 °C in rev-vdW-DF2. Only bare C atoms and chains become graphite, so any other fragments can jam the face, and delay that by over 100 K. At 50 and 400 °C in optB88-vdW the cycles don't settle, but swing, and their mean is given. Such swings need the model's uniform layer, and may not be real. In rev-vdW-DF2 at 200 °C a dose converts or removes nearly all of the main solid in the one layer within reach, so with a deeper reach it might go on. Near or below the simulated amounts of NH*, DFT's layers rebuild the face or react, so their saturation is unsure, and a real face may go on reacting.", "rev-vdW-DF2": 0.0, "r²SCAN+rVV10": 0.0, "optB88-vdW": 0.0, "RPBE": 0.0}, {"member": "Ni(acac)2", "note": "As the precursor lands, a ligand already lets go of much of its hold on the metal, so its binding includes that, and its first barriers aren't those of the whole molecule. Whether a search finds such a form is partly chance, and can make similar precursors' binding differ by over 2 eV. The precursor's carbon has no sink in the model's main runs, so any that stays shuts the face, and limits the growth by assumption. A lack of deposition by the precursor alone, or a window's upper end, is therefore no sign that it's stable. In the other limit, if its carbon can also become graphite with no barrier, which may be too easy, the precursor alone still stops up to 650 °C in rev-vdW-DF2. Other residues, or fragments that don't reach bare C, can still shut the face, so that is no sign of stability either. Near or below the simulated amounts of O*, DFT's layers rebuild the face or react, so their saturation is unsure, and a real face may go on reacting.", "rev-vdW-DF2": 0.0, "r²SCAN+rVV10": 0.0, "optB88-vdW": 0.0, "RPBE": 0.0}, {"member": "Ni(dmap)2", "note": "Any metal from the precursor by itself grows at this compound face's rates, though it would soon cover the face, so such growth may be false. As the precursor lands, a ligand already lets go of much of its hold on the metal, so its binding includes that, and its first barriers aren't those of the whole molecule. Whether a search finds such a form is partly chance, and can make similar precursors' binding differ by over 2 eV. The precursor's carbon has no sink in the model's main runs, so any that stays shuts the face, and limits the growth by assumption. A lack of deposition by the precursor alone, or a window's upper end, is therefore no sign that it's stable. In the other limit, if its carbon can also become graphite with no barrier, which may be too easy, the precursor alone first goes on depositing at 50 °C in rev-vdW-DF2. Only bare C atoms and chains become graphite, so any other fragments can jam the face, and delay that by over 100 K. At 75 to 100 °C in r²SCAN+rVV10 the cycles don't settle, but swing, and their mean is given. Such swings need the model's uniform layer, and may not be real. In rev-vdW-DF2 at 150 to 325 and 375 °C a dose converts or removes nearly all of the main solid in the one layer within reach, so with a deeper reach it might go on. Near or below the simulated amounts of O*, DFT's layers rebuild the face or react, so their saturation is unsure, and a real face may go on reacting.", "rev-vdW-DF2": 0.0, "r²SCAN+rVV10": 0.0, "optB88-vdW": 0.0, "RPBE": 0.0}, {"member": "Ni(iPr-amd)2", "note": "The precursor's carbon has no sink in the model's main runs, so any that stays shuts the face, and limits the growth by assumption. A lack of deposition by the precursor alone, or a window's upper end, is therefore no sign that it's stable. In the other limit, if its carbon can also become graphite with no barrier, which may be too easy, the precursor alone still stops up to 650 °C in rev-vdW-DF2. Other residues, or fragments that don't reach bare C, can still shut the face, so that is no sign of stability either.", "rev-vdW-DF2": 0.0, "r²SCAN+rVV10": 0.0, "optB88-vdW": 0.0, "RPBE": 0.0}, {"member": "Ni(iPr-dad)2", "note": "The precursor's carbon has no sink in the model's main runs, so any that stays shuts the face, and limits the growth by assumption. A lack of deposition by the precursor alone, or a window's upper end, is therefore no sign that it's stable. In the other limit, if its carbon can also become graphite with no barrier, which may be too easy, the precursor alone still stops up to 650 °C in rev-vdW-DF2. Other residues, or fragments that don't reach bare C, can still shut the face, so that is no sign of stability either.", "rev-vdW-DF2": 0.0, "r²SCAN+rVV10": 0.0, "optB88-vdW": 0.0, "RPBE": 0.0}, {"member": "Ni(tmeda)Cl2", "note": "Any metal from the precursor by itself grows at this compound face's rates, though it would soon cover the face, so such growth may be false. As the precursor lands, a ligand already lets go of much of its hold on the metal, so its binding includes that, and its first barriers aren't those of the whole molecule. Whether a search finds such a form is partly chance, and can make similar precursors' binding differ by over 2 eV. The precursor's carbon has no sink in the model's main runs, so any that stays shuts the face, and limits the growth by assumption. A lack of deposition by the precursor alone, or a window's upper end, is therefore no sign that it's stable. In the other limit, if its carbon can also become graphite with no barrier, which may be too easy, the precursor alone first goes on depositing at 350 °C in rev-vdW-DF2. Only bare C atoms and chains become graphite, so any other fragments can jam the face, and delay that by over 100 K. Each functional takes free Ni(tmeda)Cl2 at its own lowest spin, with 0 unpaired electrons in rev-vdW-DF2, but 2 in r²SCAN+rVV10 and 2 in RPBE. On the face they all began from rev-vdW-DF2's spin, so one that favours another may bind it too weakly, by up to several tenths of an eV. At 375 °C in rev-vdW-DF2; 400 °C in r²SCAN+rVV10; 400 °C in optB88-vdW the cycles don't settle, but swing, and their mean is given. Such swings need the model's uniform layer, and may not be real. In rev-vdW-DF2 at 400 °C a dose converts or removes nearly all of the main solid in the one layer within reach, so with a deeper reach it might go on. Near or below the simulated amounts of C*, DFT's layers rebuild the face or react, so their saturation is unsure, and a real face may go on reacting.", "rev-vdW-DF2": 0.0, "r²SCAN+rVV10": 0.0, "optB88-vdW": 0.0, "RPBE": 0.0}, {"member": "NiCl2", "note": "For this halide the functionals may err downhill. rev-vdW-DF2's enthalpy of NiCl2(g) → Ni(s) + Cl2(g) at 25 °C is 0.29 eV, 63% under CCSD(T)'s 0.78 (which uses the metal's measured sublimation), and optB88-vdW's is near it. So their growth, above all by the precursor alone, may be false or begin too cold. Any metal from the precursor by itself grows at this compound face's rates, though it would soon cover the face, so such growth may be false. In rev-vdW-DF2 NiCl2's dose is over 10,000 times its vapour pressure at 50 to 275 °C, so it would probably just condense there. The model doesn't let it, so any growth there may be false. In rev-vdW-DF2 at 175 to 400 °C a dose converts or removes nearly all of the main solid in the one layer within reach, so with a deeper reach it might go on.", "rev-vdW-DF2": 0.0, "r²SCAN+rVV10": 0.0, "optB88-vdW": 0.0, "RPBE": 0.0}, {"member": "NiCp(NO)", "note": "Any metal from the precursor by itself grows at this compound face's rates, though it would soon cover the face, so such growth may be false. As the precursor lands, a ligand already lets go of much of its hold on the metal, so its binding includes that, and its first barriers aren't those of the whole molecule. Whether a search finds such a form is partly chance, and can make similar precursors' binding differ by over 2 eV. The precursor's carbon has no sink in the model's main runs, so any that stays shuts the face, and limits the growth by assumption. A lack of deposition by the precursor alone, or a window's upper end, is therefore no sign that it's stable. In the other limit, if its carbon can also become graphite with no barrier, which may be too easy, the precursor alone still stops up to 650 °C in rev-vdW-DF2. Other residues, or fragments that don't reach bare C, can still shut the face, so that is no sign of stability either. Near or below the simulated amounts of O*, DFT's layers rebuild the face or react, so their saturation is unsure, and a real face may go on reacting.", "rev-vdW-DF2": 0.0, "r²SCAN+rVV10": 0.0, "optB88-vdW": 0.0, "RPBE": 0.0}], "agreement": {"margin": 25.0, "all methods but RPBE": {"on_each_member's_sign": {"agree": 0, "disagree": 0, "too_close_to_tell": 12}, "on_each_pair's_order": {"agree": 0, "disagree": 0, "too_close_to_tell": 66}}, "all methods": {"on_each_member's_sign": {"agree": 0, "disagree": 0, "too_close_to_tell": 12}, "on_each_pair's_order": {"agree": 0, "disagree": 0, "too_close_to_tell": 66}}, "r²SCAN+rVV10 against rev-vdW-DF2": {"on_each_member's_sign": {"agree": 0, "disagree": 0, "too_close_to_tell": 12}, "on_each_pair's_order": {"agree": 0, "disagree": 0, "too_close_to_tell": 66}, "mean_difference": 0.0, "mean_absolute_difference_as_percent_of_the_mean_size": null, "mean_absolute_difference_in_changes_between_members_as_percent_of_their_mean_size": null}, "optB88-vdW against rev-vdW-DF2": {"on_each_member's_sign": {"agree": 0, "disagree": 0, "too_close_to_tell": 12}, "on_each_pair's_order": {"agree": 0, "disagree": 0, "too_close_to_tell": 66}, "mean_difference": 0.0, "mean_absolute_difference_as_percent_of_the_mean_size": null, "mean_absolute_difference_in_changes_between_members_as_percent_of_their_mean_size": null}, "RPBE against rev-vdW-DF2": {"on_each_member's_sign": {"agree": 0, "disagree": 0, "too_close_to_tell": 12}, "on_each_pair's_order": {"agree": 0, "disagree": 0, "too_close_to_tell": 66}, "mean_difference": 0.0, "mean_absolute_difference_as_percent_of_the_mean_size": null, "mean_absolute_difference_in_changes_between_members_as_percent_of_their_mean_size": null}}}]}